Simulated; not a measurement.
{"property": "cleavage with guests", "host": "Cu", "host_structure": "fcc", "plane": "(1 0 0)", "guest": "F between sites", "coverage": "3.92 per nm², which is 1 in 4 of the plane's own cells", "series": ["The cleavage of fcc Cu on (1 0 0), with guests between sites, 1 in 4 cells", "The cleavage of fcc Cu on (1 0 0), with F between sites"], "definition": "The guests lie in an ordered sheet at the cut. The work of separation is the energy to part the crystal at a cut, per unit area, and so is the sum of the two new faces' energies. The rigid one moves the two sides apart with no atom relaxed, and the traction is its slope with the opening. The relaxed work's change for each guest is the guest's energy on the new face less that in the crystal, which is the segregation energy in Rice and Wang's theory of embrittlement. A negative one weakens the crystal. The number of guests is fixed, as in a fast fracture, and every cell is neutral. The relaxed work takes them from their lowest form in the crystal to their lowest on a face, and the rigid one parts the crystal as it has relaxed around them. The rigid values are those of one cut. The cut one layer further along, or one that leaves the guests on the other half, can be weaker. Other defects of the same atoms in the crystal, such as a guest on a host atom's site, with that atom pushed out, weren't searched, and may be lower. The z axis is the plane's normal, so a slab's upper face is (1 0 0).", "method": "r²SCAN in VASP 6.6.1 (a patched build), on 32 sites that are 14.3 Å thick, in a cell of 5.05 × 5.05 Å, with about 12.5 Å of vacuum once they're apart. The learned potential PET-MAD ranked the plane's cuts, of which r²SCAN's lowest was taken, and searched the clean faces for a reconstruction in this cell. It then relaxed the guest from a grid over the faces and from just under them, and from the crystal's empty spheres near the cut, in 140 relaxations. r²SCAN relaxed the lowest forms, and every value and structure here is DFT's. In the crystal the plane's lattice and the cell's lean were held, and its height relaxed on the coarser mesh, so the traction at no opening isn't quite zero. The guest was given no moment of its own in its relaxations. Proposed forms in which a layer peels off, or a whole dense plane of a clean face slides onto other sites, were left out, since in a metastable crystal they begin another phase. The slab's middle, with 8 of its atoms, was held as in the crystal. The rest was relaxed on 36 k-points, and the energy is on 121 k-points, with Methfessel–Paxton smearing of 0.3 eV and, where its faces differ, a dipole correction. A relaxation had that only if the slab has a gap and its two vacuum levels differ by over 1 eV. The closed cell has the same points in the plane, and its cut was opened by lengthening its third vector, with fewer points along that as it opens, which can move the curve's tail by up to 3% of the work. All values are from plane waves to 600 eV and the PAW datasets Cu_GW and F_GW_new. Stresses were corrected for the basis's Pulay stress. The clean cells were run without spin. PBEsol, RPBE and r²SCAN+rVV10 repeated the key energies, and the traction at r²SCAN's peak, as single points on its structures, strained to their own lattices, but for r²SCAN+rVV10, which is on r²SCAN's. The other functionals had the starting moments of r²SCAN's magnetic states, and tried no others. Bader's charges are from critic2. Neighbours are listed out to 3.08 Å, or to 1.22 times the nearest one's distance if that is more, and gaps are those on the k-mesh. There is no spin–orbit coupling, zero-point motion or temperature.", "known_errors": "Values of this sort haven't been checked against measurements. In a few tests, a finer k-mesh, a thicker slab or single points in a second code, our DFT code, moved a guest's change in the relaxed work by about 0.01 eV, or under 1% of its cell's work. A harder search of 9 random cases moved none by over 0.01 eV. Those forms are included, but a face, or a guest on a site, may have a lower one too. The changes in the rigid work and the traction depend far more on the guest's form, and on how it lies to the cut: with N in AlN, two equally low forms give the first as 0.0 and −1.0 eV. ", "change_in_the_relaxed_work_eV_per_guest": {"r2SCAN": -3.24, "PBEsol": -3.43, "RPBE": -2.94, "r2SCAN+rVV10": -3.35}, "agreement_on_that_change": "The methods agree on the sign. They span 0.49 eV, or 15% of their mean size.", "change_in_the_relaxed_work_percent": {"r2SCAN": -58.3, "PBEsol": -59.4, "RPBE": -70.1, "r2SCAN+rVV10": -51.7}, "change_in_the_rigid_work_eV_per_guest": {"r2SCAN": -1.84, "PBEsol": -1.92, "RPBE": -1.64, "r2SCAN+rVV10": -1.93}, "change_in_the_peak_traction_percent": {"r2SCAN": -30.0, "PBEsol": -28.8, "RPBE": -33.2, "r2SCAN+rVV10": -28.0}, "agreement_on_the_traction's_change": "The methods agree on the sign. They span 5.2 percentage points, or 17% of their mean size.", "relaxed_work_of_separation_J_per_m2": {"with_guests": {"r2SCAN": 1.45, "PBEsol": 1.477, "RPBE": 0.744, "r2SCAN+rVV10": 1.968}, "clean": {"r2SCAN": 3.48, "PBEsol": 3.64, "RPBE": 2.49, "r2SCAN+rVV10": 4.07}}, "peak_traction_GPa": {"with_guests": {"r2SCAN": 16.5, "PBEsol": 17.7, "RPBE": 12.2, "r2SCAN+rVV10": 18.2}, "clean": {"r2SCAN": 23.5, "PBEsol": 24.9, "RPBE": 18.2, "r2SCAN+rVV10": 25.2}}, "cut": {"bonds_broken_in_the_cell": "16 Cu–Cu of 2.53 Å", "outermost_atoms": "4 Cu on both faces", "gap_between_its_atomic_planes_ang": 1.79}, "perfect_crystal_r2SCAN": {"space_group": "Fm-3m (225)", "conventional_cell_to_which_the_indices_refer": {"a_ang": 3.573}, "atoms": [{"element": "Cu", "neighbours_ang": "12 Cu at 2.527", "bader_charge_e": 0.0}]}, "guest_in_the_crystal_r2SCAN": {"distance_from_the_cut's_middle_ang": 1.0, "neighbours_ang": "4 Cu at 2.082, 1 Cu at 2.160, 1 Cu at 2.228", "bader_charge_e": -0.8, "expansion_along_the_normal_ang": 0.65, "starts_on_the_coarser_mesh": [{"start": "one of the search's", "ended": "as the one given"}, {"start": "one of the search's", "energy_eV": 0.16, "distance_from_the_cut's_middle_ang": 0.0, "neighbours_ang": "4 Cu at 1.939, 2 Cu at 2.974, 2 Cu at 2.993, 2 Cu at 3.014, 2 Cu at 3.033"}, {"start": "one of the search's", "energy_eV": 0.22, "distance_from_the_cut's_middle_ang": 0.38, "neighbours_ang": "1 Cu at 1.935, 4 Cu at 2.049, 1 Cu at 2.604, 4 Cu at 2.916"}, {"start": "a shake of the best", "energy_eV": 0.0}], "structure": {"cell_ang": [[5.053, 0.0, 0.0], [0.0, 5.053, 0.0], [0.0, 0.0, 14.942]], "atoms_ang": ["Cu 1.283 1.263 1.079", "Cu 2.534 2.514 2.991", "Cu 3.810 3.790 4.780", "Cu 5.072 5.053 6.575", "Cu 6.336 6.317 8.359", "Cu 7.590 7.570 10.157", "Cu 8.863 8.843 11.865", "Cu 9.898 10.650 14.033", "Cu 1.283 3.790 1.218", "Cu 2.534 5.066 2.991", "Cu 3.810 6.317 4.788", "Cu 5.072 7.581 6.575", "Cu 6.336 8.843 8.363", "Cu 7.590 10.117 10.157", "Cu 8.863 11.370 11.922", "Cu 10.669 12.862 14.033", "Cu 3.810 1.263 1.218", "Cu 5.086 2.514 2.991", "Cu 6.336 3.790 4.788", "Cu 7.600 5.052 6.575", "Cu 8.863 6.317 8.363", "Cu 10.136 7.570 10.157", "Cu 11.390 8.843 11.922", "Cu 12.110 9.878 14.033", "Cu 3.810 3.790 1.310", "Cu 5.086 5.066 2.991", "Cu 6.336 6.317 4.791", "Cu 7.601 7.581 6.575", "Cu 8.863 8.843 8.367", "Cu 10.136 10.116 10.157", "Cu 11.390 11.370 12.055", "Cu 12.882 12.091 14.033", "F 13.917 18.950 14.093"]}}, "guest_on_a_face_r2SCAN": {"face": "upper", "height_over_the_host's_outermost_atom_ang": 1.22, "neighbours_ang": "4 Cu at 2.182, 1 Cu at 3.032", "bader_charge_e": -0.74, "work_function_eV": {"upper_face": 5.15, "lower_face": 4.56}, "starts_on_the_coarser_mesh": [{"start": "one of the search's", "ended": "as the one given"}, {"start": "one of the search's", "energy_eV": 0.02, "face": "upper", "height_over_the_host's_outermost_atom_ang": 1.43, "neighbours_ang": "2 Cu at 1.941"}, {"start": "a shake of the best", "energy_eV": 0.0}], "structure": {"cell_ang": [[5.053, 0.0, 0.0], [0.0, 5.053, 0.0], [0.0, 0.0, 25.0]], "atoms_ang": ["Cu 1.263 1.263 6.288", "Cu 2.527 2.527 8.022", "Cu 3.790 3.790 9.819", "Cu 5.053 5.053 11.610", "Cu 6.316 6.316 13.397", "Cu 7.587 7.587 15.186", "Cu 8.843 8.843 17.037", "Cu 10.090 10.090 18.739", "Cu 1.263 3.790 6.289", "Cu 2.527 5.053 8.022", "Cu 3.790 6.316 9.818", "Cu 5.053 7.580 11.610", "Cu 6.316 8.843 13.397", "Cu 7.587 10.099 15.186", "Cu 8.843 11.370 16.987", "Cu 10.090 12.650 18.739", "Cu 3.790 1.263 6.289", "Cu 5.053 2.527 8.022", "Cu 6.316 3.790 9.818", "Cu 7.580 5.053 11.610", "Cu 8.843 6.316 13.397", "Cu 10.099 7.587 15.186", "Cu 11.370 8.843 16.987", "Cu 12.650 10.090 18.739", "Cu 3.790 3.790 6.290", "Cu 5.053 5.053 8.022", "Cu 6.316 6.316 9.819", "Cu 7.580 7.580 11.610", "Cu 8.843 8.843 13.397", "Cu 10.099 10.099 15.186", "Cu 11.370 11.370 16.924", "Cu 12.650 12.650 18.739", "F 1.263 1.263 19.956"]}}, "clean_slab_r2SCAN": {"work_function_eV": 4.56, "largest_move_from_the_crystal's_sites_ang": 0.03}, "rigid_opening_with_guests_r2SCAN": {"columns": ["opening_ang", "energy_J_per_m2", "traction_GPa"], "rows": ["0 | 0.0 | 0.4", "0.25 | 0.216 | 13.9", "0.45 | 0.527 | 16.5", "0.65 | 0.854 | 15.8", "0.9 | 1.221 | 13.3", "1.4 | 1.746 | 7.95", "2.2 | 2.15 | 3.0", "apart | 2.356 | –"]}, "rigid_opening_clean_r2SCAN": {"columns": ["opening_ang", "energy_J_per_m2", "traction_GPa"], "rows": ["0 | 0.0 | 0.1", "0.25 | 0.249 | 17.7", "0.45 | 0.664 | 22.7", "0.58 | 0.967 | 23.5", "0.65 | 1.13 | 23.3", "0.9 | 1.684 | 20.7", "1.4 | 2.515 | 12.8", "2.2 | 3.167 | 4.8", "apart | 3.513 | –"]}, "run_times": ["r²SCAN relaxation of the crystal, in VASP (1 atoms): 227 s on 16 vCPUs (AMD EPYC).", "a search of cuts and their faces on the learned potential PET-MAD (8 atoms): 60 s on 16 vCPUs (AMD EPYC).", "r²SCAN relaxation of a slab, in VASP (8 atoms): 139 s on 16 vCPUs (AMD EPYC).", "r²SCAN relaxation of a slab, from a shake, in VASP (8 atoms): 301 s on 16 vCPUs (AMD EPYC).", "a search of faces in a wider cell on the learned potential PET-MAD (32 atoms): 388 s on 16 vCPUs (AMD EPYC).", "r²SCAN relaxation of a slab, in VASP, 3 runs (32 to 33 atoms): 500 to 825 s each on 32 vCPUs (AMD EPYC, Intel Xeon).", "r²SCAN relaxation of a slab, from a shake, in VASP, 2 runs (32 to 33 atoms): 1,371 to 2,096 s each on 32 vCPUs (AMD EPYC).", "a search of a guest's sites on the learned potential PET-MAD (32 atoms): 65 s on 16 vCPUs (Intel Xeon).", "r²SCAN single point of the closed cell, in VASP, 3 runs (32 to 33 atoms): 682 to 1,143 s each on 32 vCPUs (AMD EPYC).", "r²SCAN single point of a slab, in VASP, 4 runs (32 to 33 atoms): 613 to 1,455 s each on 32 vCPUs (AMD EPYC, Intel Xeon).", "r²SCAN single point of a partly opened cut, in VASP, 13 runs (32 to 33 atoms): 439 to 993 s each on 32 vCPUs (AMD EPYC, Intel Xeon).", "PBEsol relaxation of the crystal, in VASP (1 atoms): 38 s on 16 vCPUs (AMD EPYC).", "PBEsol single point of the closed cell, in VASP, 2 runs (32 to 33 atoms): 482 to 940 s each on 32 vCPUs (AMD EPYC, Intel Xeon).", "PBEsol single point of a slab, in VASP, 4 runs (32 to 33 atoms): 492 to 894 s each on 32 vCPUs (AMD EPYC, Intel Xeon).", "PBEsol single point of a partly opened cut, in VASP, 2 runs (32 to 33 atoms): 432 to 589 s each on 32 vCPUs (AMD EPYC, Intel Xeon).", "RPBE relaxation of the crystal, in VASP (1 atoms): 43 s on 16 vCPUs (AMD EPYC).", "RPBE single point of the closed cell, in VASP, 2 runs (32 to 33 atoms): 410 to 773 s each on 32 vCPUs (AMD EPYC, Intel Xeon).", "RPBE single point of a slab, in VASP, 4 runs (32 to 33 atoms): 498 to 1,010 s each on 32 vCPUs (AMD EPYC, Intel Xeon).", "RPBE single point of a partly opened cut, in VASP, 2 runs (32 to 33 atoms): 307 to 847 s each on 32 vCPUs (AMD EPYC, Intel Xeon).", "r²SCAN+rVV10 single point of the closed cell, in VASP, 2 runs (32 to 33 atoms): 829 to 940 s each on 32 vCPUs (AMD EPYC, Intel Xeon).", "r²SCAN+rVV10 single point of a slab, in VASP, 4 runs (32 to 33 atoms): 971 to 1,667 s each on 32 vCPUs (AMD EPYC, Intel Xeon).", "r²SCAN+rVV10 single point of a partly opened cut, in VASP, 2 runs (32 to 33 atoms): 818 to 972 s each on 32 vCPUs (AMD EPYC, Intel Xeon).", "a search of a guest's sites under the faces on the learned potential PET-MAD (32 atoms): 45 s on 16 vCPUs (AMD EPYC).", "a search of a guest's sites in the crystal on the learned potential PET-MAD (32 atoms): 244 s on 16 vCPUs (AMD EPYC).", "r²SCAN relaxation of the crystal with its guest, in VASP, 3 runs (33 atoms): 675 to 1,157 s each on 32 vCPUs (AMD EPYC).", "r²SCAN relaxation of the crystal with its guest, from a shake, in VASP (33 atoms): 1,960 s on 32 vCPUs (AMD EPYC)."]}